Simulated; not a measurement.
{"formula": "Li4RaP2", "space_group": "R-3m", "property": "effective masses", "method": {"name": "r²SCAN without spin–orbit coupling or phonons, as the bare bands' conductivity masses, averaged over each edge's carriers at 300 K", "program": "The DFT code and BoltzTraP2 26.3.1", "known_error": "In our tests against HSE06 with spin–orbit coupling, r²SCAN's mean masses were 8% off for the electrons of 12 semiconductors and 13% off for the holes of nine, which were mostly too light."}, "notes": ["A carrier's mass is the harmonic mean over directions.", "The distance to the next band is the least at one k-point, among the states within 0.1 eV of the edge.", "Spin–orbit coupling on its heavy atoms can change the masses markedly.", "Spin–orbit coupling splits a degenerate valence top, and can make the holes' density-of-states mass lighter.", "Coordinates of k are in the reciprocal axes of the conventional cell.", "The remaining notes are on the crystal's structure and ground state.", "Nearly all the compounds of Ra from which the hull is built are copies of like elements' compounds, so a missing competing phase is likelier than usual."], "values": {"electron_mass_mₑ": 0.43, "electron_masses_by_direction_mₑ": {"in the ab plane": 0.46, "along c": 0.37}, "electron_density_of_states_mass_mₑ": 1.0, "effective_density_of_conduction_states_at_300_K_per_cm3": 2.5e+19, "conduction_bottom_at": "zone-boundary point k = (0, 0.5, 1)", "distance_to_the_next_conduction_band_eV": 1.47, "hole_mass_mₑ": 0.85, "hole_masses_by_direction_mₑ": {"in the ab plane": 0.68, "along c": 1.8}, "hole_density_of_states_mass_mₑ": 1.6, "effective_density_of_valence_states_at_300_K_per_cm3": 5.3e+19, "valence_top_at": "Γ", "distance_to_the_next_valence_band_eV": 0.0}, "structure": {"cell": {"a": 4.391, "c": 25.132}, "sites": [["Li", "6c", 0, 0, 0.1389], ["Li", "6c", 0, 0, 0.4367], ["Ra", "3a", 0, 0, 0], ["P", "6c", 0, 0, 0.2399]], "relaxed_in": "r²SCAN", "starting_structure": "a guess, made by putting other elements into another crystal's structure, with its cell estimated from like compounds, by learned potentials and a fit to DFT's volumes"}, "ground_state": {"method": "r²SCAN", "program": "dft", "energy_above_hull_meV_per_atom": 0, "magnetic_order": "none"}, "notes_on_the_results": {"notes": ["Two bands meet at the valence top, to within 5 meV.", "The remaining notes are on the crystal's structure and ground state.", "At its size, the gap in r²SCAN is typically 20 to 40% too narrow, by our tests, and can be under half the real one."]}, "run_times": {"this_property": ["r²SCAN single point with band energies, 2 runs (7 atoms, 81 k-points): 7 s (bands at 50 k-points) and 14 s (bands at 206 k-points) on 4 vCPUs (AMD EPYC).", "r²SCAN single point with band energies, 4 runs (7 atoms, 81 k-points): from 5 s (bands at 252 k-points) to 8 s (bands at 320 k-points) on 16 vCPUs (AMD EPYC), summing to 26 s.", "BoltzTraP2, band interpolation and Boltzmann transport (7 atoms, 6 bands, 726 irreducible k-points): 35 s on 4 vCPUs (AMD EPYC).", "Together these used 11 vCPU-minutes."]}}